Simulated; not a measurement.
{"formula": "GeNb4Se8", "space_group": "P6_3/mmc", "property": "plasma frequency and Fermi velocity", "method": {"name": "r²SCAN", "program": "The DFT code and BoltzTraP2 26.3.1", "known_error": "In our tests on 28 metals, its plasma frequencies missed the measured ones by 13% in the median and were mostly too high, most of all in the magnets Fe and FeSn, at 1.7 and 2.6 times the measured."}, "notes": ["BoltzTraP2 interpolated the bands from 1330 irreducible k-points. The sums over the Fermi surface are at 300 K, without spin–orbit coupling. The plasma frequency is Drude's, unscreened. All electrons are taken to have one mean free path λ, which isn't calculated. Correlations that make electrons heavier are left out."], "caution": "The crystal's structure or ground state is in some doubt; see the notes after the results.", "values": {"plasma_frequency_eV": 1.32, "rms_fermi_velocity_1e5_m_per_s": 2.08, "resistivity_times_mean_free_path_1e-16_ohm_m2": 63.4, "lowest_plasma_frequency_eV": 0.79, "highest_plasma_frequency_eV": 1.52, "resistivity_times_mean_free_path_along_best_axis_1e-16_ohm_m2": 49.2, "resistivity_times_mean_free_path_along_worst_axis_1e-16_ohm_m2": 150}, "structure": {"cell": {"a": 6.989, "c": 14.051}, "sites": [["Ge", "2a", 0, 0, 0], ["Nb", "2b", 0, 0, 0.25], ["Nb", "6h", 0.4907, 0.9814, 0.25], ["Se", "4f", "1/3", "2/3", 0.1269], ["Se", "12k", 0.1686, 0.3372, 0.6335]], "relaxed_in": "r²SCAN", "starting_structure": "a guess, made by putting other elements into another crystal's structure, and relaxing or resizing it with learned potentials"}, "ground_state": {"method": "r²SCAN", "program": "dft", "energy_above_hull_meV_per_atom": 15, "magnetic_order": "none"}, "notes_on_the_results": {"notes": ["The plasma frequency is 1.52 eV in the ab plane and 0.79 along c, with a root mean square of 1.32. On their own k-mesh, these sums have 0.35 states per eV and atom at the Fermi level.", "The resistivity times λ is 49.2 × 10⁻¹⁶ Ω m² in the ab plane and 150 along c, with a harmonic mean of 63.4.", "The remaining notes are on the crystal's structure and ground state.", "Learned potentials relaxed some other structures of this formula and put them higher, and DFT didn't calculate them, so one may still be lower."]}, "run_times": {"this_property": ["r²SCAN single point with band energies, 12 runs (26 atoms, 108 k-points): from 22 s (bands at 42 k-points) to 2.9 min (bands at 665 k-points) on 16 vCPUs, summing to 20 min.", "BoltzTraP2, band interpolation and Boltzmann transport, 6 runs (26 atoms, 8 bands): from 2 s (24 irreducible k-points) to 20 s (1,330 irreducible k-points) on 4 vCPUs (AMD EPYC), summing to 37 s.", "Together these used 5.5 vCPU-hours."]}}